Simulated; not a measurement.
{"property": "nucleation of a metal on a surface: a small cluster, flat against heaped", "metal": "W", "atoms": 3, "substrate": "Cu(111)", "series": ["W clusters on Cu(111), by the number of atoms", "Clusters of 3 atoms on Cu(111), by the metal", "Clusters of 3 W atoms, by the substrate"], "slab": "The slab was cut from the bulk crystal, and its lowest 32 atoms are held. Its cell has 64 atoms.", "method": "Plane-wave PAW DFT, with a dipole correction, a 3×3 k-mesh and 0.15 eV of Gaussian smearing, from which the energies are extrapolated to none. r²SCAN+rVV10 (cutoff 450 eV) chose the structures. RPBE (420 eV) and PBEsol (420 eV) relaxed those again wherever they give a value, with no wider search. Each of these has its own lattice constant. In the DFT code each final energy had a search for lower electronic states with collinear spins, which doesn't try every magnetic order. There is no spin–orbit, zero-point or thermal term, and no vibrations were calculated. The free atom is in each method's lowest state, which needn't be the real atom's.", "search": "The learned potentials PET-MAD-S v1.6.0 and PET-OMat-S v1.0.0 (with D3) relaxed 200 random, grown and altered starts, and any that split or came within 4.3 Å of its periodic image was dropped. r²SCAN+rVV10 at 450 eV on a 2×2 k-mesh shifted off Γ began to relax 7 of their low structures, and went on with 4, of which 2 had the full settings. A potential also chose some of the relaxations' steps, but every structure here ends on DFT's own forces (at most 0.06 eV/Å, or 0.08 in the other relaxed methods).", "definitions": "A cluster is heaped if an atom sits on top of others, or stands over 1.2 Å above one and clearly further from the slab, so an upright one counts. Any other is called flat, and can be tilted, puckered or even three-dimensional. Either may be a saddle. One under which a bond of the slab has parted counts apart, as reacted. Reactions, alloying and defects weren't searched for. But for their difference, the energies are of the lower of flat and heaped, and a positive binding is a gain.", "known_errors": "This method missed our own marks against measurements. In r²SCAN+rVV10, dimers' binding on metals had a median error of 47% (0.09 eV; always guessing the measured median gives 34%), too strong in 6 of 14, with the right sign in 10 of 11 changes over 0.1 eV. Lone atoms' binding, nearly all on metals, had a median error of 26% (0.53 eV; always guessing the measured median gives 15%), too strong in 21 of 26, with the right sign in 48 of 62 changes over 0.1 eV. Whether the flat cluster of six is the lower gave the observed wetting in 50 of 59 pairs, and wrongly said 'wets' in 9 and 'does not wet' in 0, while guessing that metals alone are wetted gets 50. No nitride, silica or passivated face was among these. A search of twice the effort from another seed, on 25 random pairs of this sort, ended over 0.1 eV lower for 8 of 129 structures and as much higher for 1 (by at most 1.2 eV, or 11% of that one's binding against free atoms). It found 6 forms that the first hadn't, and missed 3. With a denser mesh (and a metal one layer thicker) or a wider sheet, the binding per atom of 12 clusters of four against free atoms moved by at most 0.09 eV (2%). Heaped less flat moved by at most 0.11 eV (10% of its mean size), but for one case whose new search missed the lowest heap, by 2.0 eV.", "energies_eV": {"binding per atom, against lone adatoms": {"r²SCAN+rVV10": 2.24, "RPBE": 2.31, "PBEsol": 2.68}, "binding of the last atom, against a lone adatom": {"r²SCAN+rVV10": 3.77, "RPBE": 3.74, "PBEsol": 4.2}, "energy per atom over the bulk metal": {"r²SCAN+rVV10": 2.97, "RPBE": 2.73, "PBEsol": 2.89}, "binding per atom, against free atoms": {"r²SCAN+rVV10": 5.38, "RPBE": 4.93, "PBEsol": 6.25}}, "agreement_on_the_sign": {"binding per atom, against lone adatoms": "all 3 methods agree"}, "forms_not_found": {"heaped": "Of the heaped structures that r²SCAN+rVV10 followed, 1 became flat."}, "structures_in_r²SCAN+rVV10": {"surface_cell_ang": [[10.07, 0.0], [5.04, 8.72]], "flat": {"shape": "planar", "raised_atoms": 0, "distances_between_neighbours_ang": [2.35, 2.35, 2.35], "each_atom's_nearest_in_the_slab_ang": ["Cu 2.51, Cu 2.60, Cu 2.83, Cu 2.86", "Cu 2.50, Cu 2.60, Cu 2.82, Cu 2.88", "Cu 2.51, Cu 2.59, Cu 2.83, Cu 2.88"], "heights_over_the_clean_slab's_highest_atom_but_H_ang": [2.06, 2.06, 2.07], "largest_move_of_a_slab_atom_but_H_ang": 0.2, "bader_charge_e": 0.66, "atoms'_Hirshfeld_moments_muB": [0.0, 0.0, 0.0], "moment_of_the_cell_muB": 0.0, "work_function_eV": 3.93, "binding_within_the_cluster_lifted_off_and_frozen_eV": 7.93, "binding_of_that_frozen_cluster_to_the_slab_eV": 8.2, "distance_to_its_periodic_image_ang": 8.1, "atoms_from_its_middle_ang": ["W -0.65 1.19 0.00", "W -0.70 -1.16 0.00", "W 1.35 -0.03 0.00"], "nearest_slab_atoms_ang": ["Cu -1.30 -2.27 -2.16", "Cu -1.30 2.28 -2.16", "Cu 2.63 0.00 -2.16", "Cu 0.01 0.00 -2.22", "Cu -2.46 0.00 -1.88", "Cu 1.25 -2.14 -1.88", "Cu 1.24 2.14 -1.88"]}}, "lone_adatom": {"binding_against_the_free_atom_eV": {"r²SCAN+rVV10": 3.14, "RPBE": 2.62, "PBEsol": 3.57}, "in_r²SCAN+rVV10": {"each_atom's_nearest_in_the_slab_ang": ["Cu 2.48, Cu 2.49, Cu 2.50"], "heights_over_the_clean_slab's_highest_atom_but_H_ang": [1.95], "largest_move_of_a_slab_atom_but_H_ang": 0.07, "bader_charge_e": 0.27, "atoms'_Hirshfeld_moments_muB": [3.8], "moment_of_the_cell_muB": 4.7, "work_function_eV": 4.27}}, "free_atom's_unpaired_electrons": {"r²SCAN+rVV10": 6.0, "RPBE": 6.0, "PBEsol": 6.0}, "bulk_metal_cohesive_energy_eV": {"r²SCAN+rVV10": 8.35, "RPBE": 7.65, "PBEsol": 9.14}, "clean_slab_in_r²SCAN+rVV10": {"work_function_eV": 4.93}, "other_runs": "Those of the lone adatom, the clean slab and the other references are in this pair's record of two atoms, and each smaller cluster's in its own.", "run_times": ["search for a cluster's structures on the learned potential PET-MAD-S v1.6.0 (67 atoms): 559 s on 8 vCPUs (AMD EPYC).", "search for a cluster's structures on the learned potential PET-OMat-S v1.0.0 (67 atoms): 177 s on 8 vCPUs (AMD EPYC).", "r²SCAN+rVV10 points of a first look at a cluster (first steps chosen on PET-MAD-S v1.6.0, corrected to them), in the DFT code, 4 runs (67 atoms): 148 to 181 s each on 8 vCPUs (AMD EPYC).", "r²SCAN+rVV10 points of a first look at a cluster (first steps chosen on PET-OMat-S v1.0.0, corrected to them), in the DFT code, 3 runs (67 atoms): 150 to 197 s each on 8 vCPUs (AMD EPYC).", "r²SCAN+rVV10 points that relax a cluster, with the search for lower states (first steps chosen on PET-MAD-S v1.6.0, corrected to them), in the DFT code, 2 runs (67 atoms): 471 to 1,088 s each on 16 vCPUs (AMD EPYC).", "RPBE points that relax a cluster, with the search for lower states (first steps chosen on PET-MAD-S v1.6.0, corrected to them), in the DFT code (67 atoms): 241 s on 16 vCPUs (AMD EPYC).", "PBEsol points that relax a cluster, with the search for lower states (first steps chosen on PET-MAD-S v1.6.0, corrected to them), in the DFT code (67 atoms): 224 s on 16 vCPUs (AMD EPYC).", "r²SCAN+rVV10 single points of a cluster lifted off its slab, with the search for lower states, in the DFT code (3 atoms): 96 s on 8 vCPUs (AMD EPYC)."]}